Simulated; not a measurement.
{"series": "Adsorption of compounds of Ru on Ge(100)-(2×1), with one OH and one H on each dimer, and every OH on the same side of the row", "what_changes": "the ligands", "about": "These values are gathered from the members' own records, and the series may have further members that aren't given here. A pair of members is compared in the methods that have both. The methods disagree on it if two put it in opposite orders, each by more than any stated margin, and it's otherwise too close to tell if one is within that margin. Signs are counted likewise. A percentage is null where the mean size is within the margin. Agreement between methods doesn't show that they're right.", "quantities": [{"quantity": "adsorption energy, in eV", "methods_and_checks": ["Plane-wave PAW DFT, with one adsorbate in a periodic slab's cell. A learned potential proposed the poses, r²SCAN+rVV10 relaxed the best, and the other functionals took its lowest structure, which they relaxed again on metals and left as it was elsewhere, so another form may be lower in them. Each value is for the lowest structure found in which the adsorbate stays whole, counted from the clean slab and the free adsorbate, and is negative for binding. A member that reacted in every start, or in effect in its lowest structure, is missing. Reactions weren't searched for and no barrier was calculated, so a member with no remark on a lower product may be only metastable too. Members can also differ in their cell, as each one's coverage shows, and unlike surfaces in their slab's thickness and in how fully they're ended."], "members": [{"member": "RuO4", "note": "0.8 per nm²; Ru partly bonded to the surface's O at 2.79 Å, hydrogen-bonded, reaching below the outermost atoms; the search also met a lower product of a reaction, at -3.63 eV in r²SCAN+rVV10; its class is unchecked against measurements; its own record has a doubt", "r²SCAN+rVV10": -0.81, "rev-vdW-DF2": -0.71, "RPBE-D3": -0.74, "HSE06-D3": -0.7}, {"member": "RuCp2", "note": "0.8 per nm²; no bond to the surface; its class is unchecked against measurements", "r²SCAN+rVV10": -0.7, "rev-vdW-DF2": -0.63, "RPBE-D3": -0.63, "HSE06-D3": -0.72, "ωB97M-V": -0.71}, {"member": "Ru(EtCp)2", "note": "0.8 per nm²; no bond to the surface; its class is unchecked against measurements", "r²SCAN+rVV10": -0.86, "rev-vdW-DF2": -0.75, "RPBE-D3": -0.82, "HSE06-D3": -0.94, "ωB97M-V": -0.94}], "agreement": {"margin": 0.05, "all methods": {"on_each_member's_sign": {"agree": 3, "disagree": 0}, "on_each_pair's_order": {"agree": 1, "disagree": 0, "too_close_to_tell": 2}}, "rev-vdW-DF2 against r²SCAN+rVV10": {"on_each_member's_sign": {"agree": 3, "disagree": 0}, "on_each_pair's_order": {"agree": 2, "disagree": 0, "too_close_to_tell": 1}, "mean_difference": 0.0933, "mean_absolute_difference_as_percent_of_the_mean_size": 11.8, "mean_absolute_difference_in_changes_between_members_as_percent_of_their_mean_size": 25.0}, "RPBE-D3 against r²SCAN+rVV10": {"on_each_member's_sign": {"agree": 3, "disagree": 0}, "on_each_pair's_order": {"agree": 2, "disagree": 0, "too_close_to_tell": 1}, "mean_difference": 0.06, "mean_absolute_difference_as_percent_of_the_mean_size": 7.6, "mean_absolute_difference_in_changes_between_members_as_percent_of_their_mean_size": 18.8}, "HSE06-D3 against r²SCAN+rVV10": {"on_each_member's_sign": {"agree": 3, "disagree": 0}, "on_each_pair's_order": {"agree": 1, "disagree": 0, "too_close_to_tell": 2}, "mean_difference": 0.00333, "mean_absolute_difference_as_percent_of_the_mean_size": 8.9, "mean_absolute_difference_in_changes_between_members_as_percent_of_their_mean_size": 118.8}, "ωB97M-V against r²SCAN+rVV10": {"on_each_member's_sign": {"agree": 2, "disagree": 0}, "on_each_pair's_order": {"agree": 1, "disagree": 0}, "mean_difference": -0.045, "mean_absolute_difference_as_percent_of_the_mean_size": 5.8, "mean_absolute_difference_in_changes_between_members_as_percent_of_their_mean_size": 43.7}}}]}